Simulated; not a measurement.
{"subject": "Diffusion of the Co interstitial along the coincidence interface of Si-terminated CoSi2(111) with bcc Ta(110)", "series": ["Interstitials diffusing along the coincidence interface of Si-terminated CoSi2(111) with bcc Ta(110), in which the moving element changes", "Diffusion of the Co interstitial along interfaces of CoSi2 (fluorite), in which the liner or cap changes"], "method": "Plane-wave PAW r²SCAN, at a cutoff of 510 eV, with no spin–orbit coupling, zero-point energy, tunnelling or entropy. The periodic cell has 184 sites and one defect, 9.9 Å from its images. Its size is fixed, as are the atoms at its second interface, 12.5 Å away through the CoSi2 and 9.2 Å on the other side. The perfect crystal's cell has 96 sites, and meshes that are about as dense. A learned potential proposed the defect's forms and the hops between them, some of several atoms at once, from 4.5 Å into the CoSi2, where heights are negative, to 1.0 Å beyond the interface. An optimiser of ours then relaxed on r²SCAN's forces the forms that might be lowest, and the forms and saddles of the lowest routes, aiming at 0.03 eV/Å, on 4 k-points and with a Gaussian smearing of 0.25 eV. Those runs had no spin. For some lesser hop it found only a path that stays under the route's top, and no saddle. Hops in which atoms pass from site to site in a ring round the cell, or that take an antisite about half its width from the rest of the defect, were left out. Each relaxed hop was traced from end to end, in steps that move no atom by more than about 1 Å, so a short one may have no points but its ends and its top. No frequencies were calculated. Each energy is a single point on 23 k-points, with a search for lower electronic states, extrapolated from a smearing of 0.15 eV. There the program solves a few k-points and interpolates to the rest, and the search's trials take a coarser mesh. The other methods are such single points on r²SCAN's deciding structures, on 23 k-points, scaled to their own volume of CoSi2: PBEsol (390 eV, lengths × 0.9993) and RPBE (390 eV, lengths × 1.0144). Lengths, charges and moments are r²SCAN's. A route is a chain of hops that carries the defect on without end, at least partly along the named direction, and its migration barrier is its highest point over that defect's lowest form. Forms with Co on the other element's site, beside an extra atom of that, were sought too, and a barrier counts from one if it's lowest. Hops to them weren't sought systematically, though any that turned up count, and that atom wasn't followed away. The clean interface has the crystal's composition, and a strongly bound defect may mean that a real one doesn't. Each migration barrier counts from the lowest state in its own cell, so where the interface binds the mover it can have a higher one than the crystal and still carry more.", "known_errors": "In random cases without a gap, a second search, twice as hard and on another potential, changed the easiest direction's value by 0.03 eV on average (2% of the mean value), and by over 0.1 eV in 4 of 32, and the other direction's by 0.02 eV on average (1% of the mean value), and by over 0.1 eV in 3 of 32. In tests, mostly of metals' grain boundaries, a new search in a cell of about twice the area changed the easiest direction's value by 0.15 eV on average (8% of the mean value), and by over 0.1 eV in 7 of 12, and the other direction's by 0.13 eV on average (6% of the mean value), and by over 0.1 eV in 3 of 11. One ordered boundary or interface at 0 K isn't a real one, which is more disordered and has many routes. ", "lab_check": "This sort missed its lab check, of activation energies along wires' interfaces. Differences between liners or caps were off by 0.39 eV, or 128% of their measured size. Real liners and caps are often amorphous, and ours are crystals.", "clean_interface": {"method": "r²SCAN", "surface_cells_of_wire_and_partner": [5, 8], "angle_between_their_shortest_lattice_vectors_deg": 24.7, "wire_strain_percent": 0, "partner_principal_strains_percent": [0.5, -1.5], "wire_thickness_A": 12.5, "partner_thickness_A": 9.2, "wire_atoms_in_a_full_layer": 30, "wire_atoms_added_at_the_interface": 0, "wires_outer_layers": [{"atoms": 30, "spacing_from_the_partners_first_layer_A": 2.74}], "pairs_across_the_interface": {"Co-Ta": {"shortest_A": 2.75, "within_3.55_A": {"pairs_per_nm2": 21.3, "mean_A": 3.1}}, "Si-Ta": {"shortest_A": 2.46, "within_3.37_A": {"pairs_per_nm2": 26.2, "mean_A": 2.78}}}, "a_layer_of_the_wire": "It has 3 planes, over which its values are means. The outermost plane is 2.08 Å from the partner's first layer.", "work_of_separation_J_m2": 3.91, "work_of_parting_one_layer_within_the_wire_J_m2": 3.05, "found_by": "learned potentials' searches over translations and the number of the wire's formula units, with the lowest forms relaxed in r²SCAN. The orientation and termination were chosen, and the interface was kept sharp."}, "in_the_perfect_crystal": [{"defect": "the Co interstitial", "searched": {"PET-OMAT": {"starts": 148, "forms": 12, "paths": 334}, "r²SCAN": {"forms": 8, "paths": 1}}, "forms": [{"form": "A", "atoms_between_sites": ["Co"], "Co_atom_farthest_off_a_site": {"neighbours_A": {"Si": [2.41, 2.41, 2.41, 2.41, 2.41, 2.41, 2.41, 2.42], "Co": [2.58, 2.58, 2.58, 2.58, 2.58, 2.58]}, "next_atom_beyond_those_A": 4.4, "Voronoi_volume_A3": 10.1, "from_the_nearest_Co_site_A": 2.66, "Bader_charge_e": -0.16}, "host_atoms_well_off_their_sites": 1, "over_the_lowest_form_eV": {"r²SCAN": 0.0}}, {"form": "B", "atoms_between_sites": ["Co", "Co"], "Co_atom_farthest_off_a_site": {"neighbours_A": {"Si": [2.4, 2.4, 2.41, 2.42, 2.42, 2.43, 2.44, 2.49], "Co": [2.55, 2.57, 2.57, 2.58, 2.59, 2.59]}, "next_atom_beyond_those_A": 4.31, "Voronoi_volume_A3": 10.2, "from_the_nearest_Co_site_A": 2.64, "Bader_charge_e": -0.15}, "host_atoms_well_off_their_sites": 2, "over_the_lowest_form_eV": {"r²SCAN": 1.27}}, {"form": "C", "atoms_between_sites": ["Co", "Co"], "Co_atom_farthest_off_a_site": {"neighbours_A": {"Si": [2.33, 2.34, 2.35, 2.36, 2.44, 2.44, 2.45, 2.45], "Co": [2.57, 2.58, 2.59, 2.61, 2.63]}, "next_atom_beyond_those_A": 3.69, "Voronoi_volume_A3": 10.4, "from_the_nearest_Co_site_A": 2.6, "Bader_charge_e": -0.3}, "host_atoms_well_off_their_sites": 2, "over_the_lowest_form_eV": {"r²SCAN": 1.5}}, {"form": "D", "atoms_between_sites": ["Co", "Co"], "Co_atom_farthest_off_a_site": {"neighbours_A": {"Si": [2.39, 2.39, 2.4, 2.4, 2.41, 2.41, 2.41, 2.41], "Co": [2.58, 2.58, 2.6, 2.6, 2.61, 2.61]}, "next_atom_beyond_those_A": 3.88, "Voronoi_volume_A3": 10.1, "from_the_nearest_Co_site_A": 2.65, "Bader_charge_e": -0.2}, "host_atoms_well_off_their_sites": 2, "over_the_lowest_form_eV": {"r²SCAN": 1.66}}, {"form": "E", "atoms_between_sites": ["Co", "Co"], "Co_atom_farthest_off_a_site": {"neighbours_A": {"Si": [2.27, 2.27, 2.27, 2.27, 2.57, 2.57, 2.57, 2.57], "Co": [2.6, 2.6, 2.6, 2.6, 2.9]}, "next_atom_beyond_those_A": 4.25, "Voronoi_volume_A3": 10.9, "from_the_nearest_Co_site_A": 2.39, "Bader_charge_e": -0.37}, "host_atoms_well_off_their_sites": 2, "over_the_lowest_form_eV": {"r²SCAN": 1.71}}, {"form": "F", "atoms_between_sites": ["Co", "Co"], "Co_atom_farthest_off_a_site": {"neighbours_A": {"Si": [2.4, 2.4, 2.4, 2.4, 2.41, 2.41, 2.41, 2.41], "Co": [2.58, 2.59, 2.6, 2.6, 2.6, 2.6]}, "next_atom_beyond_those_A": 4.39, "Voronoi_volume_A3": 10.1, "from_the_nearest_Co_site_A": 2.66, "Bader_charge_e": -0.18}, "host_atoms_well_off_their_sites": 2, "over_the_lowest_form_eV": {"r²SCAN": 1.82}}, {"form": "G", "atoms_between_sites": ["Co", "Co", "Co"], "Co_atom_farthest_off_a_site": {"neighbours_A": {"Si": [2.31, 2.32, 2.35, 2.35, 2.39, 2.39, 2.4, 2.4], "Co": [2.58, 2.58, 2.59, 2.59]}, "next_atom_beyond_those_A": 3.7, "Voronoi_volume_A3": 10.2, "from_the_nearest_Co_site_A": 2.65, "Bader_charge_e": -0.4}, "host_atoms_well_off_their_sites": 3, "over_the_lowest_form_eV": {"r²SCAN": 2.73}}, {"form": "H", "atoms_between_sites": ["Co", "Co", "Co"], "Co_atom_farthest_off_a_site": {"neighbours_A": {"Si": [2.34, 2.36, 2.38, 2.42, 2.43, 2.43, 2.44, 2.46], "Co": [2.54, 2.56, 2.56, 2.58, 2.72]}, "next_atom_beyond_those_A": 4.25, "Voronoi_volume_A3": 10.4, "from_the_nearest_Co_site_A": 2.59, "Bader_charge_e": -0.25}, "host_atoms_well_off_their_sites": 3, "over_the_lowest_form_eV": {"r²SCAN": 2.85}}], "main_hops": [{"hop": 1, "between_forms": ["A", "E"], "atoms_that_move_A": [["Co", 2.47]], "Co_at_the_top": {"neighbours_A": {"Si": [2.17, 2.17, 2.17, 2.17]}, "next_atom_beyond_those_A": 2.92, "Voronoi_volume_A3": 13.6, "Bader_charge_e": -0.78}, "top_over_its_two_ends_eV": {"r²SCAN": [2.7, 0.99]}, "top_over_the_lowest_form_eV": {"r²SCAN": 2.7}}], "lowest_route_in_any_direction": {"hops_in_a_repeat": 2, "repeat_A": 5.32, "highest_hop": 1, "migration_barrier_eV": {"r²SCAN": 2.7, "PBEsol": 2.58, "RPBE": 2.33}}}], "at_the_interface": [{"defect": "the Co interstitial", "searched": {"PET-OMAT": {"starts": 297, "forms": 95, "paths": 1073}, "r²SCAN": {"forms": 18, "paths": 9, "further_tops_looked_at": 21}}, "forms": [{"form": "A", "atoms_between_sites": ["Co"], "Co_atom_farthest_off_a_site": {"height_A": -3.24, "neighbours_A": {"Si": [2.34, 2.36, 2.39, 2.4, 2.41, 2.43, 2.45, 2.53], "Co": [2.53, 2.56, 2.56, 2.59, 2.63, 2.66]}, "next_atom_beyond_those_A": 4.13, "Voronoi_volume_A3": 10.1, "from_the_nearest_Co_site_A": 2.62, "Bader_charge_e": -0.2}, "host_atoms_well_off_their_sites": 1, "over_the_lowest_form_eV": {"r²SCAN": 0.0}}, {"form": "B", "atoms_between_sites": ["Co"], "Co_atom_farthest_off_a_site": {"height_A": -3.2, "neighbours_A": {"Si": [2.31, 2.32, 2.36, 2.38, 2.39, 2.39, 2.56, 2.59], "Co": [2.51, 2.55, 2.59, 2.61, 2.65, 2.65]}, "next_atom_beyond_those_A": 4.08, "Voronoi_volume_A3": 10.1, "from_the_nearest_Co_site_A": 2.45, "Bader_charge_e": -0.24}, "host_atoms_well_off_their_sites": 1, "over_the_lowest_form_eV": {"r²SCAN": 0.11}}, {"form": "C", "atoms_between_sites": ["Co"], "Co_atom_farthest_off_a_site": {"height_A": -3.24, "neighbours_A": {"Si": [2.29, 2.33, 2.35, 2.37, 2.4, 2.46, 2.48, 2.57], "Co": [2.45, 2.53, 2.58, 2.63, 2.7, 2.76]}, "next_atom_beyond_those_A": 4.15, "Voronoi_volume_A3": 10.1, "from_the_nearest_Co_site_A": 2.36, "Bader_charge_e": -0.25}, "host_atoms_well_off_their_sites": 1, "over_the_lowest_form_eV": {"r²SCAN": 0.19}}, {"form": "D", "atoms_between_sites": ["Co", "Co"], "Co_atom_farthest_off_a_site": {"height_A": -3.17, "neighbours_A": {"Si": [2.3, 2.34, 2.39, 2.4, 2.4, 2.41, 2.46, 2.47], "Co": [2.54, 2.6, 2.61, 2.61, 2.67]}, "next_atom_beyond_those_A": 3.71, "Voronoi_volume_A3": 10.3, "from_the_nearest_Co_site_A": 2.54, "Bader_charge_e": -0.31}, "host_atoms_well_off_their_sites": 2, "over_the_lowest_form_eV": {"r²SCAN": 0.48}}, {"form": "E", "atoms_between_sites": ["Co"], "Co_atom_farthest_off_a_site": {"height_A": -0.54, "neighbours_A": {"Si": [2.17, 2.18, 2.29, 2.35], "Ta": [2.3, 2.64, 2.75], "Co": [2.39, 2.47, 2.61]}, "next_atom_beyond_those_A": 3.06, "Voronoi_volume_A3": 10.7, "from_the_nearest_Co_site_A": 2.14, "Bader_charge_e": -0.95}, "host_atoms_well_off_their_sites": 1, "over_the_lowest_form_eV": {"r²SCAN": 0.53}}, {"form": "F", "atoms_between_sites": ["Co", "Co"], "Co_atom_farthest_off_a_site": {"height_A": -3.24, "neighbours_A": {"Si": [2.32, 2.36, 2.39, 2.39, 2.4, 2.42, 2.44, 2.57], "Co": [2.54, 2.56, 2.57, 2.6, 2.62, 2.7]}, "next_atom_beyond_those_A": 4.1, "Voronoi_volume_A3": 10.2, "from_the_nearest_Co_site_A": 2.62, "Bader_charge_e": -0.22}, "host_atoms_well_off_their_sites": 2, "over_the_lowest_form_eV": {"r²SCAN": 0.54}}, {"form": "G", "atoms_between_sites": ["Co", "Co", "Co", "Si"], "Co_atom_farthest_off_a_site": {"height_A": -3.23, "neighbours_A": {"Si": [2.34, 2.35, 2.35, 2.41, 2.41, 2.43, 2.47, 2.58], "Co": [2.52, 2.54, 2.55, 2.61, 2.64, 2.68]}, "next_atom_beyond_those_A": 4.11, "Voronoi_volume_A3": 10.2, "from_the_nearest_Co_site_A": 2.48, "Bader_charge_e": -0.21}, "host_atoms_well_off_their_sites": 1, "over_the_lowest_form_eV": {"r²SCAN": 0.56}}, {"form": "H", "atoms_between_sites": ["Co", "Co"], "Co_atom_farthest_off_a_site": {"height_A": -3.18, "neighbours_A": {"Si": [2.3, 2.35, 2.38, 2.4, 2.4, 2.41, 2.45, 2.46], "Co": [2.56, 2.59, 2.62, 2.62, 2.64]}, "next_atom_beyond_those_A": 3.73, "Voronoi_volume_A3": 10.3, "from_the_nearest_Co_site_A": 2.56, "Bader_charge_e": -0.31, "moment_muB": -0.02}, "host_atoms_well_off_their_sites": 2, "over_the_lowest_form_eV": {"r²SCAN": 0.59}}, {"form": "I", "atoms_between_sites": ["Co"], "Co_atom_farthest_off_a_site": {"height_A": -0.54, "neighbours_A": {"Si": [2.15, 2.26, 2.34, 2.34], "Ta": [2.36, 2.42], "Co": [2.37, 2.42, 2.64]}, "next_atom_beyond_those_A": 2.95, "Voronoi_volume_A3": 10.8, "from_the_nearest_Co_site_A": 2.22, "Bader_charge_e": -0.87}, "host_atoms_well_off_their_sites": 1, "over_the_lowest_form_eV": {"r²SCAN": 0.61}}, {"form": "J", "atoms_between_sites": ["Co"], "Co_atom_farthest_off_a_site": {"height_A": -0.49, "neighbours_A": {"Si": [2.18, 2.23, 2.24, 2.47], "Ta": [2.28, 2.56], "Co": [2.51, 2.51, 2.53]}, "next_atom_beyond_those_A": 2.86, "Voronoi_volume_A3": 11.0, "from_the_nearest_Co_site_A": 2.4, "Bader_charge_e": -0.88}, "host_atoms_well_off_their_sites": 1, "over_the_lowest_form_eV": {"r²SCAN": 0.66}}, {"form": "K", "atoms_between_sites": ["Co"], "Co_atom_farthest_off_a_site": {"height_A": -0.52, "neighbours_A": {"Si": [2.15, 2.29, 2.32, 2.33], "Ta": [2.37, 2.38], "Co": [2.37, 2.4, 2.63]}, "next_atom_beyond_those_A": 3.01, "Voronoi_volume_A3": 10.7, "from_the_nearest_Co_site_A": 2.15, "Bader_charge_e": -0.88}, "host_atoms_well_off_their_sites": 1, "over_the_lowest_form_eV": {"r²SCAN": 0.74}}, {"form": "L", "atoms_between_sites": ["Co", "Co"], "Co_atom_farthest_off_a_site": {"height_A": -3.23, "neighbours_A": {"Si": [2.35, 2.35, 2.37, 2.4, 2.43, 2.43, 2.44, 2.49], "Co": [2.55, 2.58, 2.6, 2.64, 2.67]}, "next_atom_beyond_those_A": 3.45, "Voronoi_volume_A3": 10.4, "from_the_nearest_Co_site_A": 2.53, "Bader_charge_e": -0.27}, "host_atoms_well_off_their_sites": 2, "over_the_lowest_form_eV": {"r²SCAN": 1.3}}], "main_hops": [{"hop": 1, "between_forms": ["A", "L"], "atoms_that_move_A": [["Co", 2.62]], "Co_at_the_top": {"height_A": -0.7, "neighbours_A": {"Si": [2.14, 2.18, 2.19]}, "next_atom_beyond_those_A": 2.48, "Voronoi_volume_A3": 12.6, "Bader_charge_e": -0.94, "moment_muB": 0.77}, "top_over_its_two_ends_eV": {"r²SCAN": [2.33, 1.03]}, "top_over_the_lowest_form_eV": {"r²SCAN": 2.33}}, {"hop": 2, "between_forms": ["L", "J"], "atoms_that_move_A": [["Co", 2.48]], "Co_at_the_top": {"height_A": -2.52, "neighbours_A": {"Si": [2.14, 2.2, 2.24, 2.24]}, "next_atom_beyond_those_A": 2.56, "Voronoi_volume_A3": 12.6, "Bader_charge_e": -0.64}, "top_over_its_two_ends_eV": {"r²SCAN": [1.25, 1.89]}, "top_over_the_lowest_form_eV": {"r²SCAN": 2.55}}, {"hop": 3, "between_forms": ["K", "C"], "atoms_that_move_A": [["Co", 2.69], ["Co", 2.32]], "Co_at_the_top": {"height_A": -2.19, "neighbours_A": {"Si": [2.09, 2.17, 2.24, 2.24], "Co": [2.3]}, "next_atom_beyond_those_A": 2.67, "Voronoi_volume_A3": 11.9, "Bader_charge_e": -0.78, "moment_muB": 0.81}, "top_over_its_two_ends_eV": {"r²SCAN": [1.85, 2.41]}, "top_over_the_lowest_form_eV": {"r²SCAN": 2.59}}, {"hop": 4, "between_forms": ["C", "H"], "atoms_that_move_A": [["Co", 2.49]], "Co_at_the_top": {"height_A": -2.36, "neighbours_A": {"Si": [2.14, 2.18, 2.28, 2.31]}, "next_atom_beyond_those_A": 2.58, "Voronoi_volume_A3": 12.2, "Bader_charge_e": -0.54, "moment_muB": -0.21}, "top_over_its_two_ends_eV": {"r²SCAN": [2.54, 2.14]}, "top_over_the_lowest_form_eV": {"r²SCAN": 2.73}}], "lowest_route_along_[-101]": {"hops_in_a_repeat": 6, "repeat_A": {"[-101]": 5.64, "[1-21]": 3.26}, "highest_hop": 4, "migration_barrier_eV": {"r²SCAN": 2.73, "PBEsol": 2.4, "RPBE": 2.24}}, "lowest_route_along_[1-21]": {"hops_in_a_repeat": 6, "repeat_A": {"[-101]": 5.64, "[1-21]": 3.26}, "highest_hop": 4, "migration_barrier_eV": {"r²SCAN": 2.73, "PBEsol": 2.4, "RPBE": 2.24}}}], "result": {"in the perfect crystal": {"migration_barrier_eV": {"r²SCAN": 2.7, "PBEsol": 2.58, "RPBE": 2.33}}, "along [-101]": {"migration_barrier_eV": {"r²SCAN": 2.73, "PBEsol": 2.4, "RPBE": 2.24}}, "along [1-21]": {"migration_barrier_eV": {"r²SCAN": 2.73, "PBEsol": 2.4, "RPBE": 2.24}}, "segregation_energy_eV_negative_if_bound": {"r²SCAN": 0.22, "PBEsol": 0.14, "RPBE": 0.14}, "easiest_top_over_the_lowest_state_in_the_perfect_crystal_eV": {"r²SCAN": 2.95, "PBEsol": 2.55, "RPBE": 2.39}, "easiest_direction_less_the_perfect_crystal_eV": {"r²SCAN": 0.03, "PBEsol": -0.18, "RPBE": -0.09}, "agreement": "In PBEsol and RPBE the migration barrier is lower along the interface. In r²SCAN the difference is within 0.05 eV of zero. They span 0.21 eV, or 117% of the largest.", "with_the_segregation_energy_counted": {"about": "That difference plus the segregation energy is the change in the activation energy of the flux that this defect carries, while it's dilute and in equilibrium with the perfect crystal. A strongly bound one soon fills its sites, and then gains less. Another defect may carry more.", "easiest_direction_less_the_perfect_crystal_eV": {"r²SCAN": 0.25, "PBEsol": -0.04, "RPBE": 0.06}, "agreement": "In r²SCAN and RPBE that flux has a higher activation energy along the interface. In PBEsol the difference is within 0.05 eV of zero. They span 0.29 eV, or 116% of the largest."}, "log10_rates": {"about": "The common logarithm of (kT/h) exp(−E/kT), per second, with that migration barrier as E. The prefactor is assumed, and entropies and correlation are left out, so it may be off by a few powers of ten. It's for a defect that is already there.", "at_100_C": {"easiest direction": {"r²SCAN": -24.0, "PBEsol": -19.5, "RPBE": -17.4, "spread": 6.6}, "perfect crystal": {"r²SCAN": -23.6, "PBEsol": -22.0, "RPBE": -18.6, "spread": 5.0}}, "at_400_C": {"easiest direction": {"r²SCAN": -7.3, "PBEsol": -4.8, "RPBE": -3.6, "spread": 3.7}, "perfect crystal": {"r²SCAN": -7.1, "PBEsol": -6.2, "RPBE": -4.3, "spread": 2.8}}}}, "structures": {"of": "the Co interstitial, at the interface, relaxed in r²SCAN", "cell_A": [[-7.5171, 6.51, 0.0], [-11.2757, -6.51, 0.0], [-0.9638, 0.3663, 21.6601]], "interface_at_z_A": 10.83, "symbols": "Si Si Si Si Si Si Si Si Si Si Ta Ta Ta Ta Ta Ta Ta Ta Si Si Si Si Si Si Si Si Si Si Ta Ta Ta Ta Ta Ta Ta Ta Co Co Co Co Co Co Co Co Co Co Si Si Si Si Si Si Si Si Si Si Si Si Si Si Si Si Si Si Si Si Si Si Si Si Si Si Si Si Si Si Ta Ta Ta Ta Ta Ta Ta Ta Ta Ta Ta Ta Ta Ta Ta Ta Ta Ta Ta Ta Ta Ta Ta Ta Si Si Si Si Si Si Si Si Si Si Si Si Si Si Si Si Si Si Si Si Si Si Si Si Si Si Si Si Si Si Ta Ta Ta Ta Ta Ta Ta Ta Ta Ta Ta Ta Ta Ta Ta Ta Ta Ta Ta Ta Ta Ta Ta Ta Co Co Co Co Co Co Co Co Co Co Co Co Co Co Co Co Co Co Co Co Co Co Co Co Co Co Co Co Co Co Co", "lowest_form_A": [[-7.97, 1.09, 20.92], [-9.78, 4.45, 20.94], [-4.09, 1.45, 21.07], [-5.64, 4.23, 21.1], [-5.9, -2.24, 20.91], [-8.7, 1.96, 0.83], [-3.13, -1.37, 0.68], [-5.03, 1.87, 0.8], [-6.89, 5.12, 0.7], [-6.68, -1.42, 0.64], [-8.97, 5.89, 18.9], [-4.03, 0.5, 18.8], [-11.76, 4.23, 18.9], [-6.56, 1.83, 18.96], [-6.92, -0.99, 18.93], [-9.18, 2.94, 18.95], [-9.56, 0.11, 18.99], [-6.44, 4.7, 18.82], [-2.33, 4.35, 20.92], [-4.14, 7.7, 20.94], [1.55, 4.7, 21.07], [0.0, 7.49, 21.1], [-0.26, 1.02, 20.91], [-3.06, 5.22, 0.83], [2.51, 1.88, 0.68], [0.61, 5.12, 0.8], [-1.25, 8.37, 0.7], [-1.04, 1.84, 0.64], [-3.33, 9.15, 18.9], [1.61, 3.76, 18.8], [-6.12, 7.49, 18.9], [-0.92, 5.08, 18.96], [-1.29, 2.26, 18.93], [-3.55, 6.2, 18.95], [-3.92, 3.37, 18.99], [-0.8, 7.95, 18.82], [-8.58, -0.28, 0.44], [-11.56, 3.22, 21.52], [-5.88, 0.07, 21.33], [-7.77, 3.37, 21.39], [-2.26, 0.11, 21.43], [-2.95, 2.98, 0.44], [-5.92, 6.47, 21.52], [-0.24, 3.32, 21.33], [-2.13, 6.62, 21.39], [3.38, 3.36, 21.43], [-5.04, -0.23, 2.18], [-6.94, 3.03, 2.23], [-1.31, -0.24, 2.17], [-8.95, -0.18, 2.57], [-10.7, 3.0, 2.21], [-6.98, 0.87, 3.83], [-8.84, 4.15, 3.82], [-3.2, 0.84, 3.77], [-5.12, 4.16, 3.85], [-5.1, -2.4, 3.73], [-3.2, -1.31, 5.18], [-5.13, 1.98, 5.34], [-6.99, 5.17, 5.29], [-6.97, -1.29, 5.22], [-8.91, 1.99, 5.36], [-5.17, -0.17, 6.57], [-7.0, 3.06, 6.92], [-1.29, -0.17, 6.82], [-8.9, -0.22, 6.91], [-10.77, 2.97, 6.84], [-8.8, 4.13, 8.44], [-3.25, 1.01, 8.4], [-5.15, 4.18, 8.43], [-5.32, -2.48, 8.37], [-7.15, 0.91, 8.38], [-3.62, -1.08, 9.88], [-5.16, 1.66, 9.75], [-6.98, 5.21, 9.84], [-6.9, -1.17, 9.88], [-8.98, 2.11, 9.83], [-13.23, 3.5, 11.84], [-2.69, 1.35, 11.84], [-10.28, 4.98, 12.08], [-5.23, 2.67, 11.99], [-5.35, -0.19, 11.85], [-7.8, 3.77, 11.88], [-7.98, 0.91, 11.85], [-10.64, 2.23, 11.88], [-11.81, 4.22, 14.25], [-6.86, -1.05, 14.21], [-8.94, 5.88, 14.27], [-9.43, 0.17, 14.25], [-4.03, 0.58, 14.23], [-6.38, 4.63, 14.24], [-6.63, 1.78, 14.25], [-9.21, 3.0, 14.26], [-10.38, 5.05, 16.55], [-5.47, -0.24, 16.54], [-13.2, 3.42, 16.54], [-8.04, 0.97, 16.59], [-2.62, 1.4, 16.55], [-10.61, 2.2, 16.57], [-5.22, 2.6, 16.57], [-7.8, 3.81, 16.56], [0.6, 3.02, 2.18], [-1.3, 6.29, 2.23], [4.33, 3.01, 2.16], [-3.3, 3.09, 2.57], [-5.05, 6.25, 2.22], [-1.34, 4.12, 3.91], [-3.19, 7.41, 3.83], [2.45, 4.09, 3.76], [0.5, 7.39, 3.85], [0.55, 0.85, 3.7], [2.47, 1.92, 5.25], [0.52, 5.2, 5.35], [-1.35, 8.46, 5.3], [-1.34, 1.93, 5.24], [-3.21, 5.22, 5.41], [0.65, 2.99, 6.55], [-1.36, 6.29, 6.95], [4.28, 3.04, 6.88], [-3.28, 3.04, 6.94], [-5.12, 6.33, 6.89], [-3.28, 7.46, 8.43], [2.38, 4.18, 8.31], [0.49, 7.4, 8.42], [0.42, 0.84, 8.28], [-1.62, 4.22, 8.49], [2.0, 2.19, 9.69], [0.49, 4.98, 9.71], [-1.3, 8.5, 9.85], [-1.28, 2.05, 9.85], [-3.35, 5.43, 9.87], [-7.59, 6.73, 11.82], [2.94, 4.6, 11.82], [-4.7, 8.24, 11.96], [0.41, 5.96, 11.96], [0.29, 3.06, 11.78], [-2.17, 7.07, 11.87], [-2.33, 4.18, 11.85], [-5.0, 5.45, 11.88], [-6.16, 7.48, 14.21], [-1.21, 2.21, 14.19], [-3.33, 9.13, 14.23], [-3.78, 3.43, 14.26], [1.6, 3.83, 14.21], [-0.75, 7.89, 14.24], [-1.0, 5.05, 14.23], [-3.57, 6.26, 14.24], [-4.75, 8.31, 16.54], [0.17, 3.01, 16.52], [-7.55, 6.68, 16.54], [-2.4, 4.23, 16.59], [3.01, 4.64, 16.54], [-4.97, 5.46, 16.56], [0.42, 5.86, 16.56], [-2.17, 7.07, 16.55], [-6.97, -1.27, 2.87], [-8.84, 2.0, 3.09], [-3.2, -1.32, 2.93], [-5.13, 1.91, 3.06], [-6.97, 5.18, 2.96], [-5.07, -2.37, 6.07], [-7.07, 0.9, 6.12], [-8.9, 4.17, 6.17], [-3.2, 0.85, 6.1], [-5.11, 4.13, 6.16], [-10.82, 3.21, 9.16], [-5.24, -0.25, 8.74], [-6.96, 3.02, 9.34], [-1.5, -0.24, 9.33], [-8.96, -0.17, 9.4], [-1.34, 1.98, 2.89], [-3.18, 5.25, 3.13], [2.45, 1.93, 2.94], [0.49, 5.15, 3.07], [-1.33, 8.46, 2.97], [0.55, 0.83, 5.98], [-1.34, 4.05, 6.26], [-3.2, 7.4, 6.16], [2.5, 4.15, 6.04], [0.51, 7.34, 6.15], [-5.22, 6.46, 9.26], [0.28, 3.08, 8.68], [-1.35, 6.32, 9.34], [4.14, 3.03, 9.45], [-3.39, 3.12, 9.48], [-3.23, -1.28, 7.59]], "top_of_the_easiest_route_A": [[-7.97, 1.09, 20.92], [-9.78, 4.45, 20.94], [-4.09, 1.45, 21.07], [-5.64, 4.23, 21.1], [-5.9, -2.24, 20.91], [-8.7, 1.96, 0.83], [-3.13, -1.37, 0.68], [-5.03, 1.87, 0.8], [-6.89, 5.12, 0.7], [-6.68, -1.42, 0.64], [-8.97, 5.89, 18.9], [-4.03, 0.5, 18.8], [-11.76, 4.23, 18.9], [-6.56, 1.83, 18.96], [-6.92, -0.99, 18.93], [-9.18, 2.94, 18.95], [-9.56, 0.11, 18.99], [-6.44, 4.7, 18.82], [-2.33, 4.35, 20.92], [-4.14, 7.7, 20.94], [1.55, 4.7, 21.07], [0.0, 7.49, 21.1], [-0.26, 1.02, 20.91], [-3.06, 5.22, 0.83], [2.51, 1.88, 0.68], [0.61, 5.12, 0.8], [-1.25, 8.37, 0.7], [-1.04, 1.84, 0.64], [-3.33, 9.15, 18.9], [1.61, 3.76, 18.8], [-6.12, 7.49, 18.9], [-0.92, 5.08, 18.96], [-1.29, 2.26, 18.93], [-3.55, 6.2, 18.95], [-3.92, 3.37, 18.99], [-0.8, 7.95, 18.82], [-8.58, -0.28, 0.44], [-11.56, 3.22, 21.52], [-5.88, 0.07, 21.33], [-7.77, 3.37, 21.39], [-2.26, 0.11, 21.43], [-2.95, 2.98, 0.44], [-5.92, 6.47, 21.52], [-0.24, 3.32, 21.33], [-2.13, 6.62, 21.39], [3.38, 3.36, 21.43], [-5.05, -0.24, 2.18], [-6.94, 3.03, 2.23], [-1.32, -0.23, 2.16], [-8.94, -0.19, 2.57], [-10.68, 2.99, 2.22], [-6.98, 0.85, 3.92], [-8.84, 4.14, 3.81], [-3.2, 0.84, 3.73], [-5.14, 4.15, 3.83], [-5.09, -2.41, 3.7], [-3.18, -1.34, 5.23], [-5.14, 1.97, 5.34], [-7.02, 5.19, 5.28], [-6.99, -1.34, 5.26], [-8.84, 1.95, 5.39], [-4.99, -0.26, 6.54], [-6.99, 3.06, 6.95], [-1.42, -0.29, 6.83], [-8.92, -0.2, 6.93], [-10.76, 3.07, 6.88], [-8.91, 4.24, 8.43], [-3.37, 0.91, 8.28], [-5.13, 4.19, 8.42], [-5.18, -2.38, 8.26], [-7.3, 0.99, 8.52], [-3.62, -1.03, 9.68], [-5.14, 1.79, 9.71], [-6.96, 5.32, 9.85], [-6.85, -1.16, 9.93], [-8.97, 2.22, 9.88], [-13.16, 3.48, 11.78], [-2.76, 1.35, 11.82], [-10.34, 4.95, 11.94], [-5.22, 2.78, 11.96], [-5.32, -0.17, 11.8], [-7.79, 3.8, 11.87], [-7.95, 0.91, 11.84], [-10.62, 2.11, 11.86], [-11.79, 4.21, 14.2], [-6.83, -1.03, 14.2], [-8.98, 5.85, 14.26], [-9.43, 0.16, 14.23], [-4.05, 0.59, 14.21], [-6.38, 4.65, 14.24], [-6.63, 1.8, 14.23], [-9.21, 2.98, 14.24], [-10.39, 5.04, 16.54], [-5.48, -0.23, 16.52], [-13.18, 3.43, 16.53], [-8.04, 0.98, 16.59], [-2.64, 1.38, 16.56], [-10.61, 2.19, 16.55], [-5.23, 2.62, 16.56], [-7.82, 3.81, 16.55], [0.61, 3.02, 2.17], [-1.29, 6.27, 2.23], [4.32, 3.01, 2.17], [-3.34, 3.08, 2.56], [-5.06, 6.26, 2.22], [-1.35, 4.14, 3.86], [-3.19, 7.41, 3.8], [2.43, 4.08, 3.84], [0.52, 7.39, 3.85], [0.52, 0.87, 3.69], [2.42, 1.92, 5.27], [0.52, 5.18, 5.38], [-1.33, 8.44, 5.27], [-1.36, 1.98, 5.1], [-3.21, 5.2, 5.37], [0.57, 3.0, 6.79], [-1.33, 6.28, 6.93], [4.34, 3.02, 6.86], [-3.34, 3.1, 6.87], [-5.13, 6.32, 6.76], [-3.21, 7.49, 8.37], [2.71, 4.46, 8.47], [0.53, 7.5, 8.4], [0.46, 0.73, 8.2], [-1.42, 4.18, 8.4], [1.31, 1.48, 10.31], [0.66, 4.31, 9.76], [-1.27, 8.39, 9.83], [-1.18, 2.16, 10.01], [-3.23, 5.39, 9.78], [-7.71, 6.68, 11.96], [2.96, 4.64, 11.86], [-4.58, 8.37, 12.06], [0.4, 5.84, 11.88], [0.21, 3.03, 12.03], [-2.13, 7.0, 11.86], [-2.39, 4.17, 11.85], [-5.01, 5.61, 11.82], [-6.14, 7.5, 14.28], [-1.27, 2.19, 14.28], [-3.28, 9.14, 14.25], [-3.8, 3.44, 14.26], [1.63, 3.84, 14.27], [-0.74, 7.86, 14.22], [-0.99, 5.04, 14.24], [-3.56, 6.27, 14.23], [-4.73, 8.31, 16.56], [0.16, 3.01, 16.56], [-7.56, 6.68, 16.56], [-2.41, 4.23, 16.59], [3.03, 4.66, 16.56], [-4.98, 5.47, 16.57], [0.42, 5.86, 16.57], [-2.16, 7.06, 16.54], [-6.99, -1.29, 2.91], [-8.82, 1.98, 3.12], [-3.2, -1.32, 2.94], [-5.16, 1.89, 3.06], [-6.98, 5.21, 2.96], [-5.1, -2.42, 5.98], [-6.98, 0.81, 6.28], [-8.86, 4.11, 6.15], [-3.16, 0.92, 6.02], [-5.15, 4.14, 6.12], [-10.84, 3.24, 9.26], [-5.38, -0.12, 8.67], [-6.98, 3.12, 9.34], [-1.48, -0.1, 9.3], [-9.12, -0.14, 9.54], [-1.36, 2.01, 2.82], [-3.2, 5.25, 3.1], [2.44, 1.94, 2.96], [0.51, 5.15, 3.09], [-1.32, 8.44, 2.95], [0.41, 0.87, 5.99], [-1.35, 4.05, 6.19], [-3.18, 7.37, 6.11], [2.46, 4.09, 6.21], [0.53, 7.38, 6.15], [-5.07, 6.44, 9.06], [2.01, 2.43, 8.47], [-1.04, 6.15, 9.41], [4.36, 3.07, 9.33], [-3.26, 3.09, 9.32], [-1.43, 1.96, 7.66]]}, "run_times": ["search for forms and paths on the learned potential PET-OMAT (185 atoms): 6,675 s on 16 vCPUs (AMD EPYC).", "r²SCAN relaxations of forms, paths and saddles in the DFT code, 36 runs (185 atoms): 263 to 10,809 s each on 16 vCPUs (AMD EPYC, AMD EPYC 9755, Intel Xeon).", "search for forms and paths on the learned potential PET-OMAT, 12 runs (97 to 185 atoms): 3 to 1,840 s each on 8 vCPUs (AMD EPYC, Intel Xeon).", "r²SCAN single point, with a search for lower electronic states, in the DFT code, 16 runs (185 atoms): 64 to 126 s each on one H100.", "PBEsol stresses of the perfect crystal, for its lattice, in the DFT code (3 atoms): 6 s on 16 vCPUs (AMD EPYC).", "PBEsol single point, with a search for lower electronic states, in the DFT code, 2 runs (185 atoms): 33 to 35 s each on one H100.", "RPBE stresses of the perfect crystal, for its lattice, in the DFT code (3 atoms): 6 s on 16 vCPUs (AMD EPYC).", "RPBE single point, with a search for lower electronic states, in the DFT code, 2 runs (185 atoms): 35 to 36 s each on one H100.", "r²SCAN single point, with a search for lower electronic states, in the DFT code (184 atoms): 60 s on one H200.", "PBEsol single point, with a search for lower electronic states, in the DFT code (184 atoms): 40 s on one H200.", "RPBE single point, with a search for lower electronic states, in the DFT code (184 atoms): 38 s on one H200.", "r²SCAN relaxations of forms, paths and saddles in the DFT code, 6 runs (97 atoms): 193 to 737 s each on 8 vCPUs (AMD EPYC).", "r²SCAN single point, with a search for lower electronic states, in the DFT code, 10 runs (96 to 97 atoms): 340 to 845 s each on 8 vCPUs (AMD EPYC, Intel Xeon).", "PBEsol single point, with a search for lower electronic states, in the DFT code, 3 runs (96 to 97 atoms): 149 to 194 s each on 8 vCPUs (AMD EPYC).", "RPBE single point, with a search for lower electronic states, in the DFT code, 3 runs (96 to 97 atoms): 137 to 247 s each on 8 vCPUs (AMD EPYC)."]}